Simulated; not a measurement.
{"series": "Thermal ALD from Ni(EtCp)2 and SiH2Cl2", "what_changes": "the film or its face", "about": "These values are gathered from the members' own records, and the series may have further members that aren't given here. A pair of members is compared in the methods that have both. The methods disagree on it if two put it in opposite orders, each by more than any stated margin, and it's otherwise too close to tell if one is within that margin. Signs are counted likewise. A percentage is null where the mean size is within the margin. Agreement between methods doesn't show that they're right.", "quantities": [{"quantity": "the lowest temperature at which the precursor by itself goes on depositing its metal, or a carbide, nitride, oxide or phosphide of it, in K", "methods_and_checks": ["Our own mean-field simulations of thermal ALD on one face of the film, every 25 °C from 50 to 650 °C, with rate constants from plane-wave DFT: rev-vdW-DF2's structures and vibrations, and each functional's single points. Doses are 10 Pa of the precursor for 2 s and 100 Pa of each co-reactant for 10 s. optB88-vdW is close kin to rev-vdW-DF2, and RPBE has no dispersion, which can give a molecule a false barrier to landing. The model has only the film's own surface and buries free carbon only where a quantity says so, so it can miss the decomposition that ends a real window. It assumes that by-products never return, so that an uphill cycle can run, that a dose of Si or B limits itself, and that just one layer of a compound film can react in a cycle, and mixes freely. It also assumes that H and a co-reactant's own species don't crowd the precursor's, though in DFT's layers they do. Many windows rest on that, so a note gives rev-vdW-DF2's value with shared crowding where it differs. Each cycle has its own list of steps, whose choice can change a carbon-bearing precursor's growth hundreds of times, and decide whether there is any. A full layer can jam, since a step's products need their whole size in it, which can give a false lack of growth. Growth can be very sensitive to those sizes: making one residue 7% smaller cut one cycle's a hundredfold, and giving fragments that differ only in H their own sizes, in place of one, moved some onsets by over 200 K, in several functionals alike. Growth counts as the film's where it's near its composition, the precursor doesn't go on depositing with its residues, and no one foreign solid stays favoured, with over one atom a nm² of its foreign elements on the face, through all the doses (in unlimited growth, the precursor's) of the last cycle, or of most of the last ones where they swing. One usually is after some dose, so a real film may be impure. Growth doesn't count as self-limited where a longer dose of the precursor, or of a co-reactant with Al or Zn, was found to raise the deposit steeply, to several layers. All four functionals put every checked deposition from a halide, a carbonyl or RuO4 too far uphill, by about half of its enthalpy's mean size, so a lack of growth, or etching, may be false even where they agree. This model missed our pass mark against published processes (70% of each outcome right, and temperatures within 50 K, better than guessing their median and 75% in order). So did an earlier version, whose cases guided its changes. It ran at its own doses, on flat faces, and is fitted to no case, but wasn't built blind to any. Growth counted, self-limited or not, at any temperature that the paper tried, unless one foreign solid stayed favoured. The figures are rev-vdW-DF2's. Its new cases are too few for a pass. Of 6 processes that grew the metal, it grew it in 3, but all of those are just old cases with one more dose. In 6 that grew an oxide or a nitride, it grew no metal, but nothing else either. For 7 precursors, its temperatures of decomposition were a mean 219 K from the published ones (42% of the absolute temperature; +162 K with its sign), or 120 K (23%; +40 K) if their carbon can become graphite, against 85 K for guessing their median. Many of the published ones are only upper bounds, and one is disputed. On the old cases, which are no test of the changes, it grew the metal in 19 of the 24 that did (RPBE in 4, and rev-vdW-DF2 in 2 if every adsorbate crowds every other), and wrongly in 3 of the 11 that didn't. It was off by 78 K (16%; +58 K) in 18 lowest reported temperatures of growth, against 47 K for guessing, and by 267 K (50%; +255 K) in 8 of decomposition, or 126 K (24%; +37 K) with graphite, against 86 K. Temperatures outside 50 to 650 °C count as those ends, and without graphite 9 of the 15 precursors didn't decompose below 650 °C. Most of the processes that grew the metal burn the ligands of Ru, Rh or Ir, and none confirms the model's growth from a chloride, or of a silicide or an aluminide. The model also missed our pass mark on published processes for Co, Cu, Ni, Pt, W and four nitrides, with no silicide or aluminide among them. They were listed beforehand, but the model was then changed after runs on closely related cycles, and a few weren't calculated. In rev-vdW-DF2 it grew the metal in 13 of 15 that did (7 if every adsorbate crowds every other, and 4 in RPBE), though two of those were only a Cu precursor's own decomposition. The count stayed at 13 until more of nitrogen's steps were added, which made it 14, but that came after these results had been seen, so the gain is no test. It grew the metal in just 2 of 12 more that had been set aside as poorer tests. It grew a conducting nitride in 2 of 10 that did, and only from 450 °C. Of 28 that gave an oxide, another nitride or nothing, it wrongly grew the conductor in 11 (4 with that crowding), and nothing in 14. With O₂ or O₃ as the only co-reactant, all 12 processes of Co, Cu, Ni and W really gave oxides, but it gave the metal in 7. It was off by a mean 122 K (23% of the absolute temperature; +89 K with its sign) in 11 lowest reported temperatures of growth, most of all on the nitrides, against 79 K for guessing their median. In 11 temperatures of decomposition, many only bounds and none on Cu or Ni, it was off by 264 K (51%; +264 K), or 135 K (26%; +84 K) with graphite, against 66 K. Those figures count as 650 °C the 2 that didn't grow below that, and the 7 that didn't decompose (1 with graphite)."], "members": [{"member": "NiSi(010)", "note": "No temperature can be given in r²SCAN+rVV10 and RPBE. With shared crowding, 448 K. Any metal from the precursor by itself grows at this compound face's rates, though it would soon cover the face, so such growth may be false. The precursor's carbon has no sink in the model's main runs, so any that stays shuts the face, and limits the growth by assumption. A lack of deposition by the precursor alone, or a window's upper end, is therefore no sign that it's stable. In the other limit, if its carbon can also become graphite with no barrier, which may be too easy, the precursor alone first goes on depositing at 400 °C in rev-vdW-DF2. Only bare C atoms and chains become graphite, so any other fragments can jam the face, and delay that by over 100 K.", "rev-vdW-DF2": 723.0, "optB88-vdW": 473.0}, {"member": "NiSi(111)", "note": "No temperature can be given in RPBE. With shared crowding, none. Any metal from the precursor by itself grows at this compound face's rates, though it would soon cover the face, so such growth may be false. The precursor's carbon has no sink in the model's main runs, so any that stays shuts the face, and limits the growth by assumption. A lack of deposition by the precursor alone, or a window's upper end, is therefore no sign that it's stable. In the other limit, if its carbon can also become graphite with no barrier, which may be too easy, the precursor alone first goes on depositing at 325 °C in rev-vdW-DF2. Only bare C atoms and chains become graphite, so any other fragments can jam the face, and delay that by over 100 K.", "rev-vdW-DF2": 598.0, "r²SCAN+rVV10": 698.0, "optB88-vdW": 573.0}, {"member": "NiSi₂(111)", "note": "No temperature can be given in RPBE. With shared crowding, none. Any metal from the precursor by itself grows at this compound face's rates, though it would soon cover the face, so such growth may be false. The precursor's carbon has no sink in the model's main runs, so any that stays shuts the face, and limits the growth by assumption. A lack of deposition by the precursor alone, or a window's upper end, is therefore no sign that it's stable. In the other limit, if its carbon can also become graphite with no barrier, which may be too easy, the precursor alone first goes on depositing at 150 °C in rev-vdW-DF2. Only bare C atoms and chains become graphite, so any other fragments can jam the face, and delay that by over 100 K. Near or below the simulated amounts of Ni*, DFT's layers rebuild the face or react, so their saturation is unsure, and a real face may go on reacting.", "rev-vdW-DF2": 423.0, "r²SCAN+rVV10": 548.0, "optB88-vdW": 398.0}, {"member": "δ-Ni₂Si(100)", "note": "No temperature can be given in r²SCAN+rVV10 and RPBE. Any metal from the precursor by itself grows at this compound face's rates, though it would soon cover the face, so such growth may be false. At 600 to 625 °C in rev-vdW-DF2 the deposit rises in step with the precursor's dose, though the precursor alone deposits almost nothing. That run has only the shared steps, and may crowd the precursor's own O, N or Si differently, so either result may be false. The precursor's carbon has no sink in the model's main runs, so any that stays shuts the face, and limits the growth by assumption. A lack of deposition by the precursor alone, or a window's upper end, is therefore no sign that it's stable. In the other limit, if its carbon can also become graphite with no barrier, which may be too easy, the precursor alone first goes on depositing at 225 °C in rev-vdW-DF2. Only bare C atoms and chains become graphite, so any other fragments can jam the face, and delay that by over 100 K.", "rev-vdW-DF2": 498.0, "optB88-vdW": 498.0}], "agreement": {"margin": 25.0, "all methods": {"on_each_member's_sign": {"agree": 4, "disagree": 0}, "on_each_pair's_order": {"agree": 4, "disagree": 1, "too_close_to_tell": 1}}, "optB88-vdW against rev-vdW-DF2": {"on_each_member's_sign": {"agree": 4, "disagree": 0}, "on_each_pair's_order": {"agree": 4, "disagree": 1, "too_close_to_tell": 1}, "mean_difference": -75.0, "mean_absolute_difference_as_percent_of_the_mean_size": 13.4, "mean_absolute_difference_in_changes_between_members_as_percent_of_their_mean_size": 75.0}, "r²SCAN+rVV10 against rev-vdW-DF2": {"on_each_member's_sign": {"agree": 2, "disagree": 0}, "on_each_pair's_order": {"agree": 1, "disagree": 0}, "mean_difference": 112.0, "mean_absolute_difference_as_percent_of_the_mean_size": 22.0, "mean_absolute_difference_in_changes_between_members_as_percent_of_their_mean_size": 14.3}}}, {"quantity": "the lowest temperature at which one dose of the precursor by itself leaves a C atom a nm² in broken ligands, in K", "methods_and_checks": ["Our own mean-field simulations of thermal ALD on one face of the film, every 25 °C from 50 to 650 °C, with rate constants from plane-wave DFT: rev-vdW-DF2's structures and vibrations, and each functional's single points. Doses are 10 Pa of the precursor for 2 s and 100 Pa of each co-reactant for 10 s. optB88-vdW is close kin to rev-vdW-DF2, and RPBE has no dispersion, which can give a molecule a false barrier to landing. The model has only the film's own surface and buries free carbon only where a quantity says so, so it can miss the decomposition that ends a real window. It assumes that by-products never return, so that an uphill cycle can run, that a dose of Si or B limits itself, and that just one layer of a compound film can react in a cycle, and mixes freely. It also assumes that H and a co-reactant's own species don't crowd the precursor's, though in DFT's layers they do. Many windows rest on that, so a note gives rev-vdW-DF2's value with shared crowding where it differs. Each cycle has its own list of steps, whose choice can change a carbon-bearing precursor's growth hundreds of times, and decide whether there is any. A full layer can jam, since a step's products need their whole size in it, which can give a false lack of growth. Growth can be very sensitive to those sizes: making one residue 7% smaller cut one cycle's a hundredfold, and giving fragments that differ only in H their own sizes, in place of one, moved some onsets by over 200 K, in several functionals alike. Growth counts as the film's where it's near its composition, the precursor doesn't go on depositing with its residues, and no one foreign solid stays favoured, with over one atom a nm² of its foreign elements on the face, through all the doses (in unlimited growth, the precursor's) of the last cycle, or of most of the last ones where they swing. One usually is after some dose, so a real film may be impure. Growth doesn't count as self-limited where a longer dose of the precursor, or of a co-reactant with Al or Zn, was found to raise the deposit steeply, to several layers. All four functionals put every checked deposition from a halide, a carbonyl or RuO4 too far uphill, by about half of its enthalpy's mean size, so a lack of growth, or etching, may be false even where they agree. This model missed our pass mark against published processes (70% of each outcome right, and temperatures within 50 K, better than guessing their median and 75% in order). So did an earlier version, whose cases guided its changes. It ran at its own doses, on flat faces, and is fitted to no case, but wasn't built blind to any. Growth counted, self-limited or not, at any temperature that the paper tried, unless one foreign solid stayed favoured. The figures are rev-vdW-DF2's. Its new cases are too few for a pass. Of 6 processes that grew the metal, it grew it in 3, but all of those are just old cases with one more dose. In 6 that grew an oxide or a nitride, it grew no metal, but nothing else either. For 7 precursors, its temperatures of decomposition were a mean 219 K from the published ones (42% of the absolute temperature; +162 K with its sign), or 120 K (23%; +40 K) if their carbon can become graphite, against 85 K for guessing their median. Many of the published ones are only upper bounds, and one is disputed. On the old cases, which are no test of the changes, it grew the metal in 19 of the 24 that did (RPBE in 4, and rev-vdW-DF2 in 2 if every adsorbate crowds every other), and wrongly in 3 of the 11 that didn't. It was off by 78 K (16%; +58 K) in 18 lowest reported temperatures of growth, against 47 K for guessing, and by 267 K (50%; +255 K) in 8 of decomposition, or 126 K (24%; +37 K) with graphite, against 86 K. Temperatures outside 50 to 650 °C count as those ends, and without graphite 9 of the 15 precursors didn't decompose below 650 °C. Most of the processes that grew the metal burn the ligands of Ru, Rh or Ir, and none confirms the model's growth from a chloride, or of a silicide or an aluminide. The model also missed our pass mark on published processes for Co, Cu, Ni, Pt, W and four nitrides, with no silicide or aluminide among them. They were listed beforehand, but the model was then changed after runs on closely related cycles, and a few weren't calculated. In rev-vdW-DF2 it grew the metal in 13 of 15 that did (7 if every adsorbate crowds every other, and 4 in RPBE), though two of those were only a Cu precursor's own decomposition. The count stayed at 13 until more of nitrogen's steps were added, which made it 14, but that came after these results had been seen, so the gain is no test. It grew the metal in just 2 of 12 more that had been set aside as poorer tests. It grew a conducting nitride in 2 of 10 that did, and only from 450 °C. Of 28 that gave an oxide, another nitride or nothing, it wrongly grew the conductor in 11 (4 with that crowding), and nothing in 14. With O₂ or O₃ as the only co-reactant, all 12 processes of Co, Cu, Ni and W really gave oxides, but it gave the metal in 7. It was off by a mean 122 K (23% of the absolute temperature; +89 K with its sign) in 11 lowest reported temperatures of growth, most of all on the nitrides, against 79 K for guessing their median. In 11 temperatures of decomposition, many only bounds and none on Cu or Ni, it was off by 264 K (51%; +264 K), or 135 K (26%; +84 K) with graphite, against 66 K. Those figures count as 650 °C the 2 that didn't grow below that, and the 7 that didn't decompose (1 with graphite)."], "members": [{"member": "NiSi(010)", "note": "None up to 923 K in RPBE. Perhaps lower in rev-vdW-DF2, r²SCAN+rVV10 and optB88-vdW. Any metal from the precursor by itself grows at this compound face's rates, though it would soon cover the face, so such growth may be false. The precursor's carbon has no sink in the model's main runs, so any that stays shuts the face, and limits the growth by assumption. A lack of deposition by the precursor alone, or a window's upper end, is therefore no sign that it's stable. In the other limit, if its carbon can also become graphite with no barrier, which may be too easy, the precursor alone first goes on depositing at 400 °C in rev-vdW-DF2. Only bare C atoms and chains become graphite, so any other fragments can jam the face, and delay that by over 100 K.", "rev-vdW-DF2": 323.0, "r²SCAN+rVV10": 323.0, "optB88-vdW": 323.0}, {"member": "NiSi(111)", "note": "None up to 923 K in RPBE. Perhaps lower in rev-vdW-DF2, r²SCAN+rVV10 and optB88-vdW. Any metal from the precursor by itself grows at this compound face's rates, though it would soon cover the face, so such growth may be false. The precursor's carbon has no sink in the model's main runs, so any that stays shuts the face, and limits the growth by assumption. A lack of deposition by the precursor alone, or a window's upper end, is therefore no sign that it's stable. In the other limit, if its carbon can also become graphite with no barrier, which may be too easy, the precursor alone first goes on depositing at 325 °C in rev-vdW-DF2. Only bare C atoms and chains become graphite, so any other fragments can jam the face, and delay that by over 100 K.", "rev-vdW-DF2": 323.0, "r²SCAN+rVV10": 323.0, "optB88-vdW": 323.0}, {"member": "NiSi₂(111)", "note": "None up to 923 K in RPBE. Perhaps lower in rev-vdW-DF2, r²SCAN+rVV10 and optB88-vdW. Any metal from the precursor by itself grows at this compound face's rates, though it would soon cover the face, so such growth may be false. The precursor's carbon has no sink in the model's main runs, so any that stays shuts the face, and limits the growth by assumption. A lack of deposition by the precursor alone, or a window's upper end, is therefore no sign that it's stable. In the other limit, if its carbon can also become graphite with no barrier, which may be too easy, the precursor alone first goes on depositing at 150 °C in rev-vdW-DF2. Only bare C atoms and chains become graphite, so any other fragments can jam the face, and delay that by over 100 K. Near or below the simulated amounts of Ni*, DFT's layers rebuild the face or react, so their saturation is unsure, and a real face may go on reacting.", "rev-vdW-DF2": 323.0, "r²SCAN+rVV10": 323.0, "optB88-vdW": 323.0}, {"member": "δ-Ni₂Si(100)", "note": "None up to 923 K in RPBE. Perhaps lower in rev-vdW-DF2, r²SCAN+rVV10 and optB88-vdW. Any metal from the precursor by itself grows at this compound face's rates, though it would soon cover the face, so such growth may be false. At 600 to 625 °C in rev-vdW-DF2 the deposit rises in step with the precursor's dose, though the precursor alone deposits almost nothing. That run has only the shared steps, and may crowd the precursor's own O, N or Si differently, so either result may be false. The precursor's carbon has no sink in the model's main runs, so any that stays shuts the face, and limits the growth by assumption. A lack of deposition by the precursor alone, or a window's upper end, is therefore no sign that it's stable. In the other limit, if its carbon can also become graphite with no barrier, which may be too easy, the precursor alone first goes on depositing at 225 °C in rev-vdW-DF2. Only bare C atoms and chains become graphite, so any other fragments can jam the face, and delay that by over 100 K.", "rev-vdW-DF2": 323.0, "r²SCAN+rVV10": 323.0, "optB88-vdW": 323.0}], "agreement": {"margin": 25.0, "all methods": {"on_each_member's_sign": {"agree": 4, "disagree": 0}, "on_each_pair's_order": {"agree": 0, "disagree": 0, "too_close_to_tell": 6}}, "r²SCAN+rVV10 against rev-vdW-DF2": {"on_each_member's_sign": {"agree": 4, "disagree": 0}, "on_each_pair's_order": {"agree": 0, "disagree": 0, "too_close_to_tell": 6}, "mean_difference": 0.0, "mean_absolute_difference_as_percent_of_the_mean_size": 0.0, "mean_absolute_difference_in_changes_between_members_as_percent_of_their_mean_size": null}, "optB88-vdW against rev-vdW-DF2": {"on_each_member's_sign": {"agree": 4, "disagree": 0}, "on_each_pair's_order": {"agree": 0, "disagree": 0, "too_close_to_tell": 6}, "mean_difference": 0.0, "mean_absolute_difference_as_percent_of_the_mean_size": 0.0, "mean_absolute_difference_in_changes_between_members_as_percent_of_their_mean_size": null}}}, {"quantity": "the lowest temperature at which the precursor by itself goes on depositing if its carbon can also become graphite with no barrier, in K", "methods_and_checks": ["Our own mean-field simulations of thermal ALD on one face of the film, every 25 °C from 50 to 650 °C, with rate constants from plane-wave DFT: rev-vdW-DF2's structures and vibrations, and each functional's single points. Doses are 10 Pa of the precursor for 2 s and 100 Pa of each co-reactant for 10 s. optB88-vdW is close kin to rev-vdW-DF2, and RPBE has no dispersion, which can give a molecule a false barrier to landing. The model has only the film's own surface and buries free carbon only where a quantity says so, so it can miss the decomposition that ends a real window. It assumes that by-products never return, so that an uphill cycle can run, that a dose of Si or B limits itself, and that just one layer of a compound film can react in a cycle, and mixes freely. It also assumes that H and a co-reactant's own species don't crowd the precursor's, though in DFT's layers they do. Many windows rest on that, so a note gives rev-vdW-DF2's value with shared crowding where it differs. Each cycle has its own list of steps, whose choice can change a carbon-bearing precursor's growth hundreds of times, and decide whether there is any. A full layer can jam, since a step's products need their whole size in it, which can give a false lack of growth. Growth can be very sensitive to those sizes: making one residue 7% smaller cut one cycle's a hundredfold, and giving fragments that differ only in H their own sizes, in place of one, moved some onsets by over 200 K, in several functionals alike. Growth counts as the film's where it's near its composition, the precursor doesn't go on depositing with its residues, and no one foreign solid stays favoured, with over one atom a nm² of its foreign elements on the face, through all the doses (in unlimited growth, the precursor's) of the last cycle, or of most of the last ones where they swing. One usually is after some dose, so a real film may be impure. Growth doesn't count as self-limited where a longer dose of the precursor, or of a co-reactant with Al or Zn, was found to raise the deposit steeply, to several layers. All four functionals put every checked deposition from a halide, a carbonyl or RuO4 too far uphill, by about half of its enthalpy's mean size, so a lack of growth, or etching, may be false even where they agree. This model missed our pass mark against published processes (70% of each outcome right, and temperatures within 50 K, better than guessing their median and 75% in order). So did an earlier version, whose cases guided its changes. It ran at its own doses, on flat faces, and is fitted to no case, but wasn't built blind to any. Growth counted, self-limited or not, at any temperature that the paper tried, unless one foreign solid stayed favoured. The figures are rev-vdW-DF2's. Its new cases are too few for a pass. Of 6 processes that grew the metal, it grew it in 3, but all of those are just old cases with one more dose. In 6 that grew an oxide or a nitride, it grew no metal, but nothing else either. For 7 precursors, its temperatures of decomposition were a mean 219 K from the published ones (42% of the absolute temperature; +162 K with its sign), or 120 K (23%; +40 K) if their carbon can become graphite, against 85 K for guessing their median. Many of the published ones are only upper bounds, and one is disputed. On the old cases, which are no test of the changes, it grew the metal in 19 of the 24 that did (RPBE in 4, and rev-vdW-DF2 in 2 if every adsorbate crowds every other), and wrongly in 3 of the 11 that didn't. It was off by 78 K (16%; +58 K) in 18 lowest reported temperatures of growth, against 47 K for guessing, and by 267 K (50%; +255 K) in 8 of decomposition, or 126 K (24%; +37 K) with graphite, against 86 K. Temperatures outside 50 to 650 °C count as those ends, and without graphite 9 of the 15 precursors didn't decompose below 650 °C. Most of the processes that grew the metal burn the ligands of Ru, Rh or Ir, and none confirms the model's growth from a chloride, or of a silicide or an aluminide. The model also missed our pass mark on published processes for Co, Cu, Ni, Pt, W and four nitrides, with no silicide or aluminide among them. They were listed beforehand, but the model was then changed after runs on closely related cycles, and a few weren't calculated. In rev-vdW-DF2 it grew the metal in 13 of 15 that did (7 if every adsorbate crowds every other, and 4 in RPBE), though two of those were only a Cu precursor's own decomposition. The count stayed at 13 until more of nitrogen's steps were added, which made it 14, but that came after these results had been seen, so the gain is no test. It grew the metal in just 2 of 12 more that had been set aside as poorer tests. It grew a conducting nitride in 2 of 10 that did, and only from 450 °C. Of 28 that gave an oxide, another nitride or nothing, it wrongly grew the conductor in 11 (4 with that crowding), and nothing in 14. With O₂ or O₃ as the only co-reactant, all 12 processes of Co, Cu, Ni and W really gave oxides, but it gave the metal in 7. It was off by a mean 122 K (23% of the absolute temperature; +89 K with its sign) in 11 lowest reported temperatures of growth, most of all on the nitrides, against 79 K for guessing their median. In 11 temperatures of decomposition, many only bounds and none on Cu or Ni, it was off by 264 K (51%; +264 K), or 135 K (26%; +84 K) with graphite, against 66 K. Those figures count as 650 °C the 2 that didn't grow below that, and the 7 that didn't decompose (1 with graphite)."], "members": [{"member": "NiSi(010)", "note": "No temperature can be given in RPBE. With shared crowding, 448 K. Any metal from the precursor by itself grows at this compound face's rates, though it would soon cover the face, so such growth may be false. The precursor's carbon has no sink in the model's main runs, so any that stays shuts the face, and limits the growth by assumption. A lack of deposition by the precursor alone, or a window's upper end, is therefore no sign that it's stable. In the other limit, if its carbon can also become graphite with no barrier, which may be too easy, the precursor alone first goes on depositing at 400 °C in rev-vdW-DF2. Only bare C atoms and chains become graphite, so any other fragments can jam the face, and delay that by over 100 K.", "rev-vdW-DF2": 673.0, "r²SCAN+rVV10": 723.0, "optB88-vdW": 473.0}, {"member": "NiSi(111)", "note": "No temperature can be given in RPBE. With shared crowding, none. Any metal from the precursor by itself grows at this compound face's rates, though it would soon cover the face, so such growth may be false. The precursor's carbon has no sink in the model's main runs, so any that stays shuts the face, and limits the growth by assumption. A lack of deposition by the precursor alone, or a window's upper end, is therefore no sign that it's stable. In the other limit, if its carbon can also become graphite with no barrier, which may be too easy, the precursor alone first goes on depositing at 325 °C in rev-vdW-DF2. Only bare C atoms and chains become graphite, so any other fragments can jam the face, and delay that by over 100 K.", "rev-vdW-DF2": 598.0, "r²SCAN+rVV10": 698.0, "optB88-vdW": 573.0}, {"member": "NiSi₂(111)", "note": "No temperature can be given in RPBE. With shared crowding, none. Any metal from the precursor by itself grows at this compound face's rates, though it would soon cover the face, so such growth may be false. The precursor's carbon has no sink in the model's main runs, so any that stays shuts the face, and limits the growth by assumption. A lack of deposition by the precursor alone, or a window's upper end, is therefore no sign that it's stable. In the other limit, if its carbon can also become graphite with no barrier, which may be too easy, the precursor alone first goes on depositing at 150 °C in rev-vdW-DF2. Only bare C atoms and chains become graphite, so any other fragments can jam the face, and delay that by over 100 K. Near or below the simulated amounts of Ni*, DFT's layers rebuild the face or react, so their saturation is unsure, and a real face may go on reacting.", "rev-vdW-DF2": 423.0, "r²SCAN+rVV10": 548.0, "optB88-vdW": 398.0}, {"member": "δ-Ni₂Si(100)", "note": "No temperature can be given in RPBE. Any metal from the precursor by itself grows at this compound face's rates, though it would soon cover the face, so such growth may be false. At 600 to 625 °C in rev-vdW-DF2 the deposit rises in step with the precursor's dose, though the precursor alone deposits almost nothing. That run has only the shared steps, and may crowd the precursor's own O, N or Si differently, so either result may be false. The precursor's carbon has no sink in the model's main runs, so any that stays shuts the face, and limits the growth by assumption. A lack of deposition by the precursor alone, or a window's upper end, is therefore no sign that it's stable. In the other limit, if its carbon can also become graphite with no barrier, which may be too easy, the precursor alone first goes on depositing at 225 °C in rev-vdW-DF2. Only bare C atoms and chains become graphite, so any other fragments can jam the face, and delay that by over 100 K.", "rev-vdW-DF2": 498.0, "r²SCAN+rVV10": 748.0, "optB88-vdW": 498.0}], "agreement": {"margin": 25.0, "all methods": {"on_each_member's_sign": {"agree": 4, "disagree": 0}, "on_each_pair's_order": {"agree": 3, "disagree": 2, "too_close_to_tell": 1}}, "r²SCAN+rVV10 against rev-vdW-DF2": {"on_each_member's_sign": {"agree": 4, "disagree": 0}, "on_each_pair's_order": {"agree": 3, "disagree": 1, "too_close_to_tell": 2}, "mean_difference": 131.0, "mean_absolute_difference_as_percent_of_the_mean_size": 24.0, "mean_absolute_difference_in_changes_between_members_as_percent_of_their_mean_size": 73.5}, "optB88-vdW against rev-vdW-DF2": {"on_each_member's_sign": {"agree": 4, "disagree": 0}, "on_each_pair's_order": {"agree": 4, "disagree": 1, "too_close_to_tell": 1}, "mean_difference": -62.5, "mean_absolute_difference_as_percent_of_the_mean_size": 11.4, "mean_absolute_difference_in_changes_between_members_as_percent_of_their_mean_size": 70.6}}}, {"quantity": "the width of the film's window of self-limited growth up to 400 °C, in K (25 for each temperature in it)", "methods_and_checks": ["Our own mean-field simulations of thermal ALD on one face of the film, every 25 °C from 50 to 650 °C, with rate constants from plane-wave DFT: rev-vdW-DF2's structures and vibrations, and each functional's single points. Doses are 10 Pa of the precursor for 2 s and 100 Pa of each co-reactant for 10 s. optB88-vdW is close kin to rev-vdW-DF2, and RPBE has no dispersion, which can give a molecule a false barrier to landing. The model has only the film's own surface and buries free carbon only where a quantity says so, so it can miss the decomposition that ends a real window. It assumes that by-products never return, so that an uphill cycle can run, that a dose of Si or B limits itself, and that just one layer of a compound film can react in a cycle, and mixes freely. It also assumes that H and a co-reactant's own species don't crowd the precursor's, though in DFT's layers they do. Many windows rest on that, so a note gives rev-vdW-DF2's value with shared crowding where it differs. Each cycle has its own list of steps, whose choice can change a carbon-bearing precursor's growth hundreds of times, and decide whether there is any. A full layer can jam, since a step's products need their whole size in it, which can give a false lack of growth. Growth can be very sensitive to those sizes: making one residue 7% smaller cut one cycle's a hundredfold, and giving fragments that differ only in H their own sizes, in place of one, moved some onsets by over 200 K, in several functionals alike. Growth counts as the film's where it's near its composition, the precursor doesn't go on depositing with its residues, and no one foreign solid stays favoured, with over one atom a nm² of its foreign elements on the face, through all the doses (in unlimited growth, the precursor's) of the last cycle, or of most of the last ones where they swing. One usually is after some dose, so a real film may be impure. Growth doesn't count as self-limited where a longer dose of the precursor, or of a co-reactant with Al or Zn, was found to raise the deposit steeply, to several layers. All four functionals put every checked deposition from a halide, a carbonyl or RuO4 too far uphill, by about half of its enthalpy's mean size, so a lack of growth, or etching, may be false even where they agree. This model missed our pass mark against published processes (70% of each outcome right, and temperatures within 50 K, better than guessing their median and 75% in order). So did an earlier version, whose cases guided its changes. It ran at its own doses, on flat faces, and is fitted to no case, but wasn't built blind to any. Growth counted, self-limited or not, at any temperature that the paper tried, unless one foreign solid stayed favoured. The figures are rev-vdW-DF2's. Its new cases are too few for a pass. Of 6 processes that grew the metal, it grew it in 3, but all of those are just old cases with one more dose. In 6 that grew an oxide or a nitride, it grew no metal, but nothing else either. For 7 precursors, its temperatures of decomposition were a mean 219 K from the published ones (42% of the absolute temperature; +162 K with its sign), or 120 K (23%; +40 K) if their carbon can become graphite, against 85 K for guessing their median. Many of the published ones are only upper bounds, and one is disputed. On the old cases, which are no test of the changes, it grew the metal in 19 of the 24 that did (RPBE in 4, and rev-vdW-DF2 in 2 if every adsorbate crowds every other), and wrongly in 3 of the 11 that didn't. It was off by 78 K (16%; +58 K) in 18 lowest reported temperatures of growth, against 47 K for guessing, and by 267 K (50%; +255 K) in 8 of decomposition, or 126 K (24%; +37 K) with graphite, against 86 K. Temperatures outside 50 to 650 °C count as those ends, and without graphite 9 of the 15 precursors didn't decompose below 650 °C. Most of the processes that grew the metal burn the ligands of Ru, Rh or Ir, and none confirms the model's growth from a chloride, or of a silicide or an aluminide. The model also missed our pass mark on published processes for Co, Cu, Ni, Pt, W and four nitrides, with no silicide or aluminide among them. They were listed beforehand, but the model was then changed after runs on closely related cycles, and a few weren't calculated. In rev-vdW-DF2 it grew the metal in 13 of 15 that did (7 if every adsorbate crowds every other, and 4 in RPBE), though two of those were only a Cu precursor's own decomposition. The count stayed at 13 until more of nitrogen's steps were added, which made it 14, but that came after these results had been seen, so the gain is no test. It grew the metal in just 2 of 12 more that had been set aside as poorer tests. It grew a conducting nitride in 2 of 10 that did, and only from 450 °C. Of 28 that gave an oxide, another nitride or nothing, it wrongly grew the conductor in 11 (4 with that crowding), and nothing in 14. With O₂ or O₃ as the only co-reactant, all 12 processes of Co, Cu, Ni and W really gave oxides, but it gave the metal in 7. It was off by a mean 122 K (23% of the absolute temperature; +89 K with its sign) in 11 lowest reported temperatures of growth, most of all on the nitrides, against 79 K for guessing their median. In 11 temperatures of decomposition, many only bounds and none on Cu or Ni, it was off by 264 K (51%; +264 K), or 135 K (26%; +84 K) with graphite, against 66 K. Those figures count as 650 °C the 2 that didn't grow below that, and the 7 that didn't decompose (1 with graphite)."], "members": [{"member": "NiSi(010)", "note": "Any metal from the precursor by itself grows at this compound face's rates, though it would soon cover the face, so such growth may be false. The precursor's carbon has no sink in the model's main runs, so any that stays shuts the face, and limits the growth by assumption. A lack of deposition by the precursor alone, or a window's upper end, is therefore no sign that it's stable. In the other limit, if its carbon can also become graphite with no barrier, which may be too easy, the precursor alone first goes on depositing at 400 °C in rev-vdW-DF2. Only bare C atoms and chains become graphite, so any other fragments can jam the face, and delay that by over 100 K. Growth counts as self-limited at 350 to 400 °C in optB88-vdW, though it's unlimited at a lower temperature. Only thresholds tell the two apart, so it may still rise in step with the dose. ", "rev-vdW-DF2": 0.0, "r²SCAN+rVV10": 0.0, "optB88-vdW": 0.0, "RPBE": 0.0}, {"member": "NiSi(111)", "note": "Any metal from the precursor by itself grows at this compound face's rates, though it would soon cover the face, so such growth may be false. The precursor's carbon has no sink in the model's main runs, so any that stays shuts the face, and limits the growth by assumption. A lack of deposition by the precursor alone, or a window's upper end, is therefore no sign that it's stable. In the other limit, if its carbon can also become graphite with no barrier, which may be too easy, the precursor alone first goes on depositing at 325 °C in rev-vdW-DF2. Only bare C atoms and chains become graphite, so any other fragments can jam the face, and delay that by over 100 K. Growth counts as self-limited at 525 to 650 °C in r²SCAN+rVV10, though it's unlimited at a lower temperature. Only thresholds tell the two apart, so it may still rise in step with the dose.", "rev-vdW-DF2": 0.0, "r²SCAN+rVV10": 0.0, "optB88-vdW": 0.0, "RPBE": 0.0}, {"member": "NiSi₂(111)", "note": "Any metal from the precursor by itself grows at this compound face's rates, though it would soon cover the face, so such growth may be false. The precursor's carbon has no sink in the model's main runs, so any that stays shuts the face, and limits the growth by assumption. A lack of deposition by the precursor alone, or a window's upper end, is therefore no sign that it's stable. In the other limit, if its carbon can also become graphite with no barrier, which may be too easy, the precursor alone first goes on depositing at 150 °C in rev-vdW-DF2. Only bare C atoms and chains become graphite, so any other fragments can jam the face, and delay that by over 100 K. Growth counts as self-limited at 500 °C in r²SCAN+rVV10, though it's unlimited at a lower temperature. Only thresholds tell the two apart, so it may still rise in step with the dose. At 100 °C in optB88-vdW, where no growth is given, Ni starts to deposit within 200 more cycles, though perhaps not as the pure film. A functional was run so long at one temperature at most, so growth may start late at others too. Near or below the simulated amounts of Ni* and Cl*, DFT's layers rebuild the face or react, so their saturation is unsure, and a real face may go on reacting.", "rev-vdW-DF2": 0.0, "r²SCAN+rVV10": 0.0, "optB88-vdW": 0.0, "RPBE": 0.0}, {"member": "δ-Ni₂Si(100)", "note": "Any metal from the precursor by itself grows at this compound face's rates, though it would soon cover the face, so such growth may be false. At 600 to 625 °C in rev-vdW-DF2 the deposit rises in step with the precursor's dose, though the precursor alone deposits almost nothing. That run has only the shared steps, and may crowd the precursor's own O, N or Si differently, so either result may be false. The precursor's carbon has no sink in the model's main runs, so any that stays shuts the face, and limits the growth by assumption. A lack of deposition by the precursor alone, or a window's upper end, is therefore no sign that it's stable. In the other limit, if its carbon can also become graphite with no barrier, which may be too easy, the precursor alone first goes on depositing at 225 °C in rev-vdW-DF2. Only bare C atoms and chains become graphite, so any other fragments can jam the face, and delay that by over 100 K. Growth counts as self-limited at 400 to 500 °C in rev-vdW-DF2, though it's unlimited at a lower temperature. Only thresholds tell the two apart, so it may still rise in step with the dose. In rev-vdW-DF2 at 375 to 400 °C a dose converts or removes nearly all of the main solid in the one layer within reach, so with a deeper reach it might go on.", "rev-vdW-DF2": 0.0, "r²SCAN+rVV10": 0.0, "optB88-vdW": 0.0, "RPBE": 0.0}], "agreement": {"margin": 25.0, "all methods but RPBE": {"on_each_member's_sign": {"agree": 0, "disagree": 0, "too_close_to_tell": 4}, "on_each_pair's_order": {"agree": 0, "disagree": 0, "too_close_to_tell": 6}}, "all methods": {"on_each_member's_sign": {"agree": 0, "disagree": 0, "too_close_to_tell": 4}, "on_each_pair's_order": {"agree": 0, "disagree": 0, "too_close_to_tell": 6}}, "r²SCAN+rVV10 against rev-vdW-DF2": {"on_each_member's_sign": {"agree": 0, "disagree": 0, "too_close_to_tell": 4}, "on_each_pair's_order": {"agree": 0, "disagree": 0, "too_close_to_tell": 6}, "mean_difference": 0.0, "mean_absolute_difference_as_percent_of_the_mean_size": null, "mean_absolute_difference_in_changes_between_members_as_percent_of_their_mean_size": null}, "optB88-vdW against rev-vdW-DF2": {"on_each_member's_sign": {"agree": 0, "disagree": 0, "too_close_to_tell": 4}, "on_each_pair's_order": {"agree": 0, "disagree": 0, "too_close_to_tell": 6}, "mean_difference": 0.0, "mean_absolute_difference_as_percent_of_the_mean_size": null, "mean_absolute_difference_in_changes_between_members_as_percent_of_their_mean_size": null}, "RPBE against rev-vdW-DF2": {"on_each_member's_sign": {"agree": 0, "disagree": 0, "too_close_to_tell": 4}, "on_each_pair's_order": {"agree": 0, "disagree": 0, "too_close_to_tell": 6}, "mean_difference": 0.0, "mean_absolute_difference_as_percent_of_the_mean_size": null, "mean_absolute_difference_in_changes_between_members_as_percent_of_their_mean_size": null}}}]}